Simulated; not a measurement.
{"series": "Adsorption of SiF4 on the bare nonpolar faces of hexagonal semiconductors", "what_changes": "the compound", "about": "These values are gathered from the members' own records, and the series may have further members that aren't given here. A pair of members is compared in the methods that have both. The methods disagree on it if two put it in opposite orders, each by more than any stated margin, and it's otherwise too close to tell if one is within that margin. Signs are counted likewise. A percentage is null where the mean size is within the margin. Agreement between methods doesn't show that they're right.", "quantities": [{"quantity": "adsorption energy, in eV", "methods_and_checks": ["Plane-wave PAW DFT, with one adsorbate in a periodic slab's cell. A learned potential proposed the poses, r²SCAN+rVV10 relaxed the best, and the other functionals took its lowest structure, which they relaxed again on metals and left as it was elsewhere, so another form may be lower in them. Each value is for the lowest structure found in which the adsorbate stays whole, counted from the clean slab and the free adsorbate, and is negative for binding. A member that reacted in every start, or in effect in its lowest structure, is missing. Reactions weren't searched for and no barrier was calculated, so a member with no remark on a lower product may be only metastable too. Members can also differ in their cell, as each one's coverage shows, and unlike surfaces in their slab's thickness and in how fully they're ended."], "members": [{"member": "bare AlN(10-10)", "note": "1.1 per nm²; F bonded to the surface's Al at 2.16 Å; the search also met a lower product of a reaction, at -3.73 eV in r²SCAN+rVV10; its class is unchecked against measurements", "r²SCAN+rVV10": -0.76, "rev-vdW-DF2": -0.54, "RPBE-D3": -0.43, "HSE06-D3": -0.74, "ωB97M-V": -0.77}, {"member": "bare GaN(10-10)", "note": "1.0 per nm²; Si bonded to the surface's N at 1.73 Å, with 1 Si–F bond much stretched; its class is unchecked against measurements; its own record has a doubt", "r²SCAN+rVV10": -2.42, "rev-vdW-DF2": -2.02, "RPBE-D3": -1.84, "HSE06-D3": -2.45, "ωB97M-V": -2.52}, {"member": "bare wurtzite ZnO(10-10)", "note": "0.7 per nm²; Si bonded to the surface's O at 1.68 Å; its class is unchecked against measurements", "r²SCAN+rVV10": -1.9, "rev-vdW-DF2": -1.5, "RPBE-D3": -1.46, "HSE06-D3": -1.91, "ωB97M-V": -1.99}], "agreement": {"margin": 0.05, "all methods": {"on_each_member's_sign": {"agree": 3, "disagree": 0}, "on_each_pair's_order": {"agree": 3, "disagree": 0}}, "rev-vdW-DF2 against r²SCAN+rVV10": {"on_each_member's_sign": {"agree": 3, "disagree": 0}, "on_each_pair's_order": {"agree": 3, "disagree": 0}, "mean_difference": 0.34, "mean_absolute_difference_as_percent_of_the_mean_size": 20.1, "mean_absolute_difference_in_changes_between_members_as_percent_of_their_mean_size": 10.8}, "RPBE-D3 against r²SCAN+rVV10": {"on_each_member's_sign": {"agree": 3, "disagree": 0}, "on_each_pair's_order": {"agree": 3, "disagree": 0}, "mean_difference": 0.45, "mean_absolute_difference_as_percent_of_the_mean_size": 26.6, "mean_absolute_difference_in_changes_between_members_as_percent_of_their_mean_size": 15.1}, "HSE06-D3 against r²SCAN+rVV10": {"on_each_member's_sign": {"agree": 3, "disagree": 0}, "on_each_pair's_order": {"agree": 3, "disagree": 0}, "mean_difference": -0.00667, "mean_absolute_difference_as_percent_of_the_mean_size": 1.2, "mean_absolute_difference_in_changes_between_members_as_percent_of_their_mean_size": 3.0}, "ωB97M-V against r²SCAN+rVV10": {"on_each_member's_sign": {"agree": 3, "disagree": 0}, "on_each_pair's_order": {"agree": 3, "disagree": 0}, "mean_difference": -0.0667, "mean_absolute_difference_as_percent_of_the_mean_size": 3.9, "mean_absolute_difference_in_changes_between_members_as_percent_of_their_mean_size": 5.4}}}]}